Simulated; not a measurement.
{"material": "Pnma Ca₂SiO₄(100) on F-43m AlAs(110)", "family": "junctions of semiconductors and insulators", "design": {"substrate": "AlAs", "film": "Ca2SiO4", "fit": 1}, "method": "One abrupt interface between two stoichiometric slabs in vacuum, at 0 K, with the film strained to the substrate. Indices are on the axes of each space group's standard setting. Each crystal was relaxed beforehand in r²SCAN+rVV10 in VASP. The learned potential PET-MAD ranked its faces and endings, and with D3 chose the arrangement, and but for magnetic metals and some other magnets set the film's thinning and inner displacements and each slab's far face, which DFT holds as they are. r²SCAN+rVV10 in our DFT code (PAW, 480 eV, dipole correction) relaxed up to 6 Å on each side of the interface, and the same atoms of each slab alone, for up to three pairs of endings. The values are those of the pair with the highest work of separation less the cost of its two cuts, which is the potential's less what the bare slabs gain in DFT. Band edges are those of the unstrained bulk crystals in HSE06, plus any spin–orbit shift from r²SCAN in VASP, lined up by the atoms' potentials in each slab's middle, and followed to the interface along any field there.", "check_against_measurements": {"summary": "The valence offsets were compared with published measurements on 103 pairs, whatever face was measured, and the conduction offsets on 40, many of them derived from measured gaps. They were 0.91 and 0.93 eV off (root mean square). Half of the valence offsets were within 0.38 eV, but 19 missed by over 1 eV, and the worst by 3.9 eV. Sorted afterwards, those with a face that is said to be made neutral by a partly filled plane, or with a warning of a field, did no better than predicting no change, and those with a gap of over 6 eV were about 1.2 eV off. The work and the dipole are unchecked. About a fifth of the library was added after this comparison: most of its magnets, ordered alloys and semimetals, every crystal of over 24 atoms, and those with Pr, Nd or a noble gas.", "properties": {"valence offset": {"bar": "missed, with a mean error in a change of 0.92 eV, against a bar of 0.35 and 1.76 for predicting no change", "least_change_taken_as_resolved": "0.95 eV"}, "conduction offset": {"bar": "missed, with a mean error in a change of 0.70 eV, against a bar of 0.35 and 1.42 for predicting no change", "least_change_taken_as_resolved": "0.95 eV"}}}, "known_limit": "Our DFT code often warns that a k-mesh, which is shifted off Γ, lacks the crystal's symmetry. For 107 bulk crystals with that warning, the HSE06 gaps were within 0.1 eV of VASP's. Its effect on the slabs is untested.", "warnings": ["Only those faces of Ca₂SiO₄ that have small cells were tried, so it may have one of lower energy.", "Nothing tests how far the two crystals would react in time, or whether this interface could be grown. Other faces, endings or oxygen contents can give very different values."], "substrate": {"formula": "AlAs", "space_group": "F-43m", "lattice_lengths_A": [5.667, 5.667, 5.667], "face": "(110)", "cells_in_the_ending": 1, "outer_planes_before_relaxing": "AlAs, AlAs at 2.0 Å", "on_the_relaxed_bare_face": "each element's outermost atom lies at a depth of 0.0 Å for As and 0.7 Å for Al", "hse06_gap_eV": 1.98, "r2scan_rvv10_gap_without_spin_orbit_coupling_eV": 1.76, "spin_orbit_coupling_included": true, "bare_ionisation_energy_eV": 5.74, "bare_electron_affinity_eV": 3.76}, "film": {"formula": "Ca2SiO4", "space_group": "Pnma", "lattice_lengths_A": [11.174, 6.745, 5.072], "face": "(100)", "cells_in_the_ending": 1, "outer_planes_before_relaxing": "Ca, O₂ at 0.6 Å, SiO at 1.4 Å, O at 2.0 Å", "on_the_relaxed_bare_face": "each element's outermost atom lies at a depth of 0.0 Å for Ca, 0.3 Å for O and 1.0 Å for Si", "note": "The lattice lengths are the unstrained crystal's, and the bare levels the strained film's.", "hse06_gap_eV": 5.93, "r2scan_rvv10_gap_without_spin_orbit_coupling_eV": 4.7, "spin_orbit_coupling_included": false, "bare_ionisation_energy_eV": 5.68, "bare_electron_affinity_eV": -0.25}, "fit": "2 cells of Ca₂SiO₄(100) on 3 of AlAs(110), with [010] along [1-1-2], in 68.1 Å² and 166 atoms; the film is strained by +2.9% and −3.2% in the plane and +0.4% along its normal", "values": {"valence_offset_eV": -1.64, "conduction_offset_eV": 2.31, "work_of_separation_J_per_m2": 0.64, "shortest_distance_across_A": 1.82, "interface_dipole_eV": -1.7, "alignment": "straddling (type I), with the lower conduction edge in AlAs and the higher valence edge in AlAs"}, "standard_errors": {}, "definitions": {"valence_offset_eV": "The film's valence edge less the substrate's.", "conduction_offset_eV": "The film's conduction edge less the substrate's.", "work_of_separation_J_per_m2": "The energy to part the interface into two relaxed slabs, with the film still strained.", "shortest_distance_across_A": "The shortest distance between an atom of the substrate and one of the film.", "interface_dipole_eV": "How far joining raises the film's levels against the substrate's, from where a common vacuum level puts them."}, "search": ["the learned potential PET-MAD, with D3's dispersion, relaxed 32 placings, and has a work of separation of 0.67 J/m² for this one", "AlAs ends, before relaxing and in one cell of its face, in AlAs, AlAs at 2.0 Å", "Ca₂SiO₄ ends, before relaxing and in one cell of its face, in Ca, O₂ at 0.6 Å, SiO at 1.4 Å, O at 2.0 Å"], "other_endings": [], "bonding": "shortest distance across 1.82 Å (O–Al, the film's atom first); contacts within 1.17 times their covalent radii and 0.7 Å of both atoms' shortest: O–Al 1.5 per nm² at 1.82 Å, Ca–As 2.9 per nm² at 2.91–3.01 Å, Ca–Al 1.5 per nm² at 3.26 Å", "structure": {"cell_A": [[4.007, 5.667, 0.0], [-8.015, 5.667, 0.0], [0.0, 0.0, 53.76]], "symbols": "Al As Al As Al As Al As Al As Al As Al As Al As Al As Al As Al As Al As Al As Al As Al As Al As Al As Al As Al As Al As Al As Al As Al As Al As Al As Al As Al As Ca O O Si O O Ca Ca O O Si O O Ca Ca O O Si O O Ca Ca O O Si O O Ca Ca O O Si O O Ca Ca O O Si O O Ca Ca O O Si O O Ca Ca O O Si O O Ca Ca O O Si O O Ca Ca O O Si O O Ca Ca O O Si O O Ca Ca O O Si O O Ca Ca O O Si O O Ca Ca O O Si O O Ca Ca O O Si O O Ca Ca O O Si O O Ca", "substrate_atoms": 54, "positions_from_the_learned_potential_A": [[-4.01, 5.24, 7.83], [-2.01, 9.75, 7.15], [-2.0, 8.52, 9.27], [-4.01, 7.09, 9.38], [-4.01, 5.65, 11.38], [-2.0, 9.89, 11.35], [-2.0, 8.5, 13.37], [-4.01, 7.08, 13.37], [-4.01, 5.67, 15.37], [-6.01, 4.25, 15.37], [-2.0, 8.5, 17.38], [-4.01, 7.08, 17.38], [-4.01, 5.67, 19.34], [-1.99, 9.89, 19.4], [-1.92, 8.45, 21.42], [-4.04, 7.21, 21.28], [-4.03, 5.38, 22.78], [-1.98, 9.82, 23.47], [-4.01, 10.91, 7.83], [2.0, 4.08, 7.15], [2.0, 2.85, 9.27], [-0.0, 1.43, 9.38], [-4.01, 11.32, 11.38], [2.0, 4.22, 11.35], [2.0, 2.83, 13.37], [0.0, 1.42, 13.37], [0.0, 0.0, 15.37], [2.0, 4.25, 15.37], [2.0, 2.83, 17.38], [0.0, 1.42, 17.38], [-4.0, 11.31, 19.34], [1.98, 4.26, 19.38], [1.95, 2.92, 21.46], [-0.02, 1.44, 21.32], [-4.12, 10.8, 22.7], [2.02, 4.02, 23.65], [-0.0, 5.24, 7.83], [-2.01, 4.08, 7.15], [-2.0, 2.85, 9.27], [-0.0, 7.09, 9.38], [0.0, 5.65, 11.38], [-2.0, 4.22, 11.35], [-2.0, 2.83, 13.37], [-0.0, 7.08, 13.37], [-0.0, 5.67, 15.37], [-2.0, 4.25, 15.37], [-2.0, 2.83, 17.38], [0.0, 7.08, 17.38], [-0.02, 5.69, 19.44], [-2.02, 4.25, 19.34], [-2.08, 2.8, 21.32], [0.01, 6.97, 21.58], [-0.02, 5.44, 23.72], [-2.06, 4.16, 23.29], [0.86, 4.19, 46.61], [2.57, 5.52, 46.31], [0.17, 2.13, 46.31], [-1.08, 1.31, 45.63], [-2.38, 2.23, 45.41], [-0.26, 4.99, 44.98], [-6.42, 7.13, 44.53], [-4.33, 10.07, 44.53], [-0.53, 0.92, 44.1], [1.62, 3.66, 43.62], [0.3, 4.58, 43.46], [0.56, 6.01, 42.71], [-0.95, 3.86, 42.71], [-1.47, 1.59, 42.15], [-5.48, 8.68, 41.45], [3.02, 5.29, 40.82], [0.54, 1.79, 40.82], [-7.73, 6.01, 40.08], [-2.41, 2.24, 40.03], [-0.62, 5.23, 39.43], [-0.42, 2.97, 38.99], [1.58, 5.8, 38.99], [-0.23, 0.71, 38.55], [1.56, 3.7, 37.95], [-1.13, 5.6, 37.9], [0.14, 6.32, 37.16], [-1.38, 4.15, 37.16], [-3.37, 2.93, 36.54], [0.64, 4.34, 35.84], [2.63, 5.57, 35.21], [0.14, 2.07, 35.22], [-1.13, 1.34, 34.47], [-2.44, 2.28, 34.42], [-0.23, 4.96, 33.82], [-6.43, 7.22, 33.38], [-4.43, 10.05, 33.38], [-0.61, 0.98, 32.94], [1.6, 3.66, 32.35], [0.29, 4.59, 32.3], [0.54, 6.04, 31.55], [-0.98, 3.87, 31.55], [-1.48, 1.59, 30.93], [-5.48, 8.66, 30.22], [3.08, 5.28, 29.65], [0.55, 1.78, 29.74], [-7.68, 6.04, 28.93], [-2.43, 2.16, 28.86], [-0.5, 5.43, 28.07], [-0.45, 3.06, 27.96], [1.69, 5.7, 27.86], [-0.25, 0.84, 27.44], [1.55, 3.6, 27.21], [-1.24, 5.54, 26.6], [-0.11, 6.13, 25.41], [-1.65, 4.01, 26.24], [-3.41, 2.86, 25.48], [-3.14, 7.02, 46.61], [-1.44, 8.36, 46.31], [-3.83, 4.97, 46.31], [-5.09, 4.14, 45.63], [-6.39, 5.06, 45.41], [-4.27, 7.82, 44.98], [-2.41, 4.29, 44.53], [-0.33, 7.24, 44.53], [-4.53, 3.75, 44.1], [-2.39, 6.49, 43.62], [-3.7, 7.42, 43.46], [-3.45, 8.84, 42.71], [-4.96, 6.7, 42.71], [-5.48, 4.42, 42.15], [-1.48, 5.84, 41.45], [-0.98, 8.12, 40.82], [-3.47, 4.62, 40.82], [-3.72, 3.18, 40.08], [-6.41, 5.07, 40.03], [-4.62, 8.06, 39.43], [-4.43, 5.8, 38.99], [-2.43, 8.64, 38.99], [-4.24, 3.55, 38.55], [-2.45, 6.53, 37.95], [-5.14, 8.43, 37.9], [-3.86, 9.15, 37.16], [-5.39, 6.98, 37.16], [-7.38, 5.76, 36.54], [-3.37, 7.18, 35.84], [-1.38, 8.4, 35.21], [-3.86, 4.9, 35.22], [-5.14, 4.18, 34.47], [-6.45, 5.12, 34.42], [-4.23, 7.8, 33.82], [-2.42, 4.39, 33.38], [-0.42, 7.22, 33.38], [-4.62, 3.81, 32.94], [-2.4, 6.49, 32.35], [-3.72, 7.43, 32.3], [-3.47, 8.87, 31.55], [-4.99, 6.7, 31.55], [-5.48, 4.43, 30.93], [-1.46, 5.88, 30.21], [-0.99, 8.13, 29.7], [-3.4, 4.58, 29.59], [-3.72, 3.12, 28.91], [-6.37, 5.11, 28.78], [-4.52, 7.89, 28.36], [-4.33, 5.76, 27.74], [-2.45, 8.57, 27.84], [-4.28, 3.43, 27.38], [-2.44, 6.57, 26.73], [-5.14, 8.4, 26.88], [-3.95, 9.35, 26.29], [-5.47, 6.99, 26.12], [-7.19, 5.68, 25.75]], "relaxed_positions_A": [[-4.01, 5.24, 7.83], [-2.01, 9.75, 7.15], [-2.0, 8.52, 9.27], [-4.01, 7.09, 9.38], [-4.01, 5.65, 11.38], [-2.0, 9.89, 11.35], [-2.0, 8.5, 13.37], [-4.01, 7.08, 13.37], [-4.01, 5.67, 15.37], [-6.01, 4.25, 15.37], [-2.0, 8.5, 17.38], [-4.01, 7.08, 17.38], [-4.01, 5.67, 19.35], [-1.99, 9.9, 19.4], [-1.92, 8.46, 21.41], [-4.04, 7.21, 21.29], [-4.04, 5.42, 22.85], [-1.99, 9.81, 23.46], [-4.01, 10.91, 7.83], [2.0, 4.08, 7.15], [2.0, 2.85, 9.27], [-0.0, 1.43, 9.38], [-4.01, 11.32, 11.38], [2.0, 4.22, 11.35], [2.0, 2.83, 13.37], [0.0, 1.42, 13.37], [0.0, 0.0, 15.37], [2.0, 4.25, 15.37], [2.0, 2.83, 17.38], [0.0, 1.42, 17.38], [-4.01, 11.33, 19.35], [1.98, 4.26, 19.39], [1.95, 2.93, 21.47], [-0.03, 1.47, 21.34], [-4.1, 10.83, 22.71], [2.03, 4.06, 23.65], [-0.0, 5.24, 7.83], [-2.01, 4.08, 7.15], [-2.0, 2.85, 9.27], [-0.0, 7.09, 9.38], [0.0, 5.65, 11.38], [-2.0, 4.22, 11.35], [-2.0, 2.83, 13.37], [0.0, 7.08, 13.37], [0.0, 5.67, 15.37], [-2.0, 4.25, 15.37], [-2.0, 2.83, 17.38], [0.0, 7.08, 17.38], [-0.02, 5.69, 19.45], [-2.02, 4.25, 19.35], [-2.1, 2.82, 21.34], [-0.0, 6.96, 21.59], [-0.01, 5.44, 23.73], [-2.07, 4.19, 23.31], [0.88, 4.17, 46.63], [2.58, 5.51, 46.33], [0.19, 2.12, 46.32], [-1.07, 1.3, 45.64], [-2.36, 2.22, 45.43], [-0.25, 4.97, 45.0], [-6.4, 7.11, 44.55], [-4.32, 10.06, 44.55], [-0.51, 0.91, 44.11], [1.63, 3.64, 43.63], [0.32, 4.57, 43.48], [0.58, 6.0, 42.72], [-0.94, 3.85, 42.73], [-1.46, 1.57, 42.17], [-5.47, 8.66, 41.46], [3.04, 5.27, 40.84], [0.56, 1.78, 40.84], [-7.71, 6.0, 40.09], [-2.39, 2.22, 40.04], [-0.6, 5.21, 39.45], [-0.41, 2.96, 39.01], [1.6, 5.79, 39.01], [-0.21, 0.7, 38.57], [1.58, 3.68, 37.97], [-1.12, 5.58, 37.92], [0.16, 6.31, 37.17], [-1.37, 4.14, 37.18], [-3.36, 2.91, 36.55], [0.65, 4.33, 35.86], [2.64, 5.55, 35.23], [0.16, 2.05, 35.23], [-1.11, 1.33, 34.49], [-2.43, 2.27, 34.44], [-0.21, 4.95, 33.84], [-6.42, 7.21, 33.4], [-4.41, 10.04, 33.4], [-0.6, 0.96, 32.96], [1.62, 3.64, 32.36], [0.3, 4.58, 32.31], [0.56, 6.03, 31.57], [-0.97, 3.85, 31.57], [-1.46, 1.58, 30.94], [-5.47, 8.64, 30.24], [3.09, 5.26, 29.66], [0.56, 1.76, 29.74], [-7.68, 6.02, 28.93], [-2.42, 2.15, 28.86], [-0.5, 5.42, 28.08], [-0.44, 3.05, 27.97], [1.69, 5.68, 27.87], [-0.26, 0.83, 27.45], [1.57, 3.58, 27.23], [-1.22, 5.52, 26.6], [-0.1, 6.13, 25.42], [-1.61, 3.99, 26.24], [-3.36, 2.81, 25.52], [-3.13, 7.01, 46.63], [-1.42, 8.34, 46.33], [-3.82, 4.95, 46.32], [-5.07, 4.13, 45.64], [-6.37, 5.05, 45.43], [-4.26, 7.8, 45.0], [-2.39, 4.28, 44.55], [-0.31, 7.22, 44.55], [-4.52, 3.74, 44.11], [-2.38, 6.48, 43.63], [-3.69, 7.4, 43.48], [-3.43, 8.83, 42.72], [-4.95, 6.68, 42.73], [-5.46, 4.41, 42.17], [-1.46, 5.83, 41.46], [-0.97, 8.11, 40.84], [-3.45, 4.61, 40.84], [-3.71, 3.16, 40.09], [-6.4, 5.06, 40.04], [-4.61, 8.05, 39.45], [-4.41, 5.79, 39.01], [-2.41, 8.62, 39.01], [-4.22, 3.53, 38.57], [-2.43, 6.52, 37.97], [-5.12, 8.41, 37.92], [-3.85, 9.14, 37.17], [-5.38, 6.97, 37.18], [-7.36, 5.75, 36.55], [-3.36, 7.16, 35.86], [-1.37, 8.38, 35.23], [-3.85, 4.89, 35.23], [-5.12, 4.16, 34.49], [-6.44, 5.1, 34.44], [-4.22, 7.78, 33.84], [-2.41, 4.37, 33.4], [-0.4, 7.21, 33.4], [-4.61, 3.8, 32.96], [-2.39, 6.48, 32.36], [-3.71, 7.41, 32.31], [-3.45, 8.86, 31.57], [-4.98, 6.69, 31.57], [-5.47, 4.41, 30.94], [-1.45, 5.86, 30.24], [-0.98, 8.12, 29.71], [-3.39, 4.56, 29.59], [-3.72, 3.1, 28.92], [-6.37, 5.09, 28.76], [-4.51, 7.86, 28.37], [-4.32, 5.74, 27.75], [-2.45, 8.54, 27.86], [-4.28, 3.41, 27.38], [-2.44, 6.54, 26.72], [-5.14, 8.37, 26.9], [-3.94, 9.31, 26.31], [-5.46, 6.96, 26.13], [-7.17, 5.63, 25.8]], "largest_force_eV_per_A": 0.065}, "run_times": ["structure search with the learned potential PET-MAD and D3 (166 atoms): 313 s on 16 vCPUs (Intel Xeon).", "r²SCAN+rVV10 potentials and edges of a bulk crystal in our DFT code, 2 runs (2 to 28 atoms): 4 to 15 s each on 16 vCPUs (AMD EPYC).", "HSE06 band edges of a bulk crystal in our DFT code (2 atoms): 6 s on 16 vCPUs (AMD EPYC).", "HSE06 band edges of a bulk crystal in our DFT code (28 atoms): 21 s on 60 vCPUs (AMD EPYC).", "r²SCAN+rVV10 relaxation of a slab in our DFT code, 3 runs (54 to 166 atoms): 28 to 365 s each on 16 vCPUs (Intel Xeon).", "r²SCAN+rVV10 single point of a slab in our DFT code, 3 runs (54 to 166 atoms): 44 to 208 s each on 16 vCPUs (Intel Xeon)."]}